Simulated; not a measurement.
{"formula": "Y10Si3Se7", "space_group": "C2/m", "property": "electric field gradients and quadrupole couplings", "method": {"name": "r²SCAN", "program": "dft", "known_error": "In our tests on 74 crystals, 83 quadrupole couplings of various elements lay typically 10% from the measured ones, and within 25% four times in five, though small ones can be far off."}, "notes": ["The gradients are for atoms at rest. Vzz is the tensor's principal value of largest size. A site's number counts its element's sites in the structure's order."], "caution": "Some of these results are doubtful; see the notes after them.", "values": {"sites": {"Y1": {"Vzz_1e21_V_per_m2": -3.62, "asymmetry": 0.03}, "Y2": {"Vzz_1e21_V_per_m2": -8.52, "asymmetry": 0.07}, "Y3": {"Vzz_1e21_V_per_m2": 3.93, "asymmetry": 0.34}, "Si1": {"Vzz_1e21_V_per_m2": -1.38, "asymmetry": 0.17}, "Si2": {"Vzz_1e21_V_per_m2": -0.51, "asymmetry": 0.34}, "Se1": {"Vzz_1e21_V_per_m2": 4.91, "asymmetry": 0.07, "Vzz_axis": "towards a neighbouring Y"}, "Se2": {"Vzz_1e21_V_per_m2": 2.99, "asymmetry": 0.37, "Vzz_axis": "towards a neighbouring Y"}, "Se3": {"Vzz_1e21_V_per_m2": -1.87, "asymmetry": 0.1, "Vzz_axis": "towards a neighbouring Y"}, "Se4": {"Vzz_1e21_V_per_m2": 0.9, "asymmetry": 0.39, "Vzz_axis": "at 45° to its shortest bond (to Y)"}}}, "structure": {"cell": {"a": 7.1, "b": 20.472, "c": 7.131, "beta": 109.69}, "sites": [["Y", "4i", 0.2418, 0, 0.7613], ["Y", "8j", 0.2503, 0.0996, 0.2494], ["Y", "8j", 0.2498, 0.2033, 0.735], ["Si", "2a", 0, 0, 0], ["Si", "4h", 0, 0.3023, 0.5], ["Se", "2d", 0, 0.5, 0.5], ["Se", "4g", 0, 0.2002, 0], ["Se", "4g", 0, 0.3989, 0], ["Se", "4h", 0, 0.0988, 0.5]], "relaxed_in": "r²SCAN", "starting_structure": "a guess, made by putting other elements into another crystal's structure, and relaxing or resizing it with learned potentials"}, "ground_state": {"method": "r²SCAN", "program": "dft", "energy_above_hull_meV_per_atom": 0, "magnetic_order": "none"}, "notes_on_the_results": {"notes": ["At Se4, a coarser mesh of k-points changes the gradient by 9%.", "By Löwdin's projections, Se1's p orbital along the axis of Vzz holds 1.57 electrons, and the two across it 1.58 each on average; Se2's p orbital along the axis of Vzz holds 1.57 electrons, and the two across it 1.58 each on average; Se3's p orbital along the axis of Vzz holds 1.58 electrons, and the two across it 1.57 each on average. These counts move charge from anions to cations, so they compare only between sites with like neighbours, and to about 0.03 electron. In our tests an imbalance of under 0.2 electron followed the gradient poorly.", "At Y1, Y2, Y3, Si1 and Si2, a coarser mesh of k-points may change the gradient by up to a quarter, or by 0.04 × 10²¹ V/m² where it is small."]}, "run_times": {"this_property": ["r²SCAN single point with electric field gradients, 2 runs (20 atoms): 24 s (240 k-points) and 35 s (450 k-points) on 16 vCPUs (AMD EPYC).", "r²SCAN single point (20 atoms, 240 k-points): 43 s on 16 vCPUs (AMD EPYC).", "Together these used 27 vCPU-minutes."]}}